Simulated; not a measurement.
{"reaction": "MoO2Br2 + cyclo[NHSiH2NHSiH2] → MoO(cyclo[NSiH2NHSiH2])(OH)Br2", "site": "cyclo[NHSiH2NHSiH2] stands for a silazane ring of two Si. The surface is silicon nitride.", "what": "Addition across Mo=O. It breaks H–N, and makes Mo–N and H–O.", "about": "In area-selective deposition, unwanted growth often starts at a few sites or flaws of the surface that should stay bare. This is one first reaction at such a site, of a precursor, a fragment of one, an inhibitor, a co-reactant or a by-product. The second reactant is a small molecule that stands for one site of a surface, and its other groups only cap the bonds that would go on into the solid. It's free in the gas, so it lacks the solid's stiffness, crowding and neighbouring sites, and a cap that bends round and binds can set a value or a trend. Each molecule is taken as a monomer, though some dimerise, as many of Al's do. The entropies and rates are those of two free molecules, so they don't give a chance of sticking to a surface. The reaction was listed by rule, so the same pair may react faster in another way, and its molecules may never have been made. A complex may be held by a cap, and needn't be the lowest. Formulas show which atoms were joined at the start, and no multiple bonds.", "method": {"program": "PySCF 2.15.1, in Gaussian basis sets with density fitting. Elements beyond Kr have scalar-relativistic core potentials, and lighter ones no relativity.", "search": "The learned potential OrbMol-v2 searched each molecule's shapes, conformers and spins. It sought the path from random guesses with the bonds half made, and by drawing the free molecules together, and followed each saddle down on both sides. Isomers of one complex are taken to interconvert freely.", "structures": "The lowest few forms of each molecule and the lowest path's saddles were relaxed in ωB97X-D3(BJ), in def2-TZVP with def2-SVP on C and H. So were that path's intermediates, and the reactants' complex and the deepest one where the potential binds them by over 34 kJ/mol, in one whole spin. That functional also gave the harmonic vibrations (by finite differences), the dipoles, the Mayer bond orders and the Hirshfeld charges, whose free atoms are spherical, spin-restricted Hartree–Fock ones.", "energies": "Single points on those structures in def2-TZVPD, with no counterpoise correction. ωB97M-V is the main method, and each molecule has the spin that is lowest in it. Open shells are unrestricted, and so is a singlet saddle, pair's complex or molecule with a partly filled d shell, where ωB97X-D3(BJ) finds that lower. Those states were tested for stability only in that functional, from which the others start. The d⁰ molecules of Cr, Ru and Os were tested too, unless a doubt says otherwise, but are taken as open shells only where all four functionals prefer that by 8 kJ/mol or more, since exact exchange favours it. Other singlet molecules are restricted and untested. r²SCAN has no exact exchange, and usually puts barriers too low. Spin–orbit coupling is left out, but for the levels of free O, OH and halogen atoms, which are from separate first-order PBE0 runs in our DFT code.", "thermal_terms": "Ideal gases at 1 bar, of rigid rotors with unscaled harmonic vibrations, each in one conformer. The entropy of modes under about 100 cm⁻¹ is damped by Grimme's formula. All the methods share these terms.", "rates": "Transition-state theory from the free reactants over each saddle, with Eckart's tunnelling. That is in series with their meeting, as hard spheres 5 Å across, and with the products' parting, by detailed balance with such a meeting (or for a single product, with its falling apart at kT/h). They're forward rates, in the limit of high pressure, with any complex in a steady state. An error of 10 kJ/mol changes one eightfold at 300 °C. The shared entropies' error can be tenfold too, and isn't in the spread."}, "known_errors": ["Against measurements on small molecules, ωB97M-V missed three of our five marks. Its reaction enthalpies are off by 7 kJ/mol on average (8%) in 27 cases with no transition metal, which passed, and by 20 (24%) in 14 with one, which missed. Its 16 rates of abstraction are off threefold on average, which passed. Its 12 other rates are off twentyfold, and their changes between like cases by 106%, which missed. The worst are its only two of transition metals: Ti(NMe2)4 with NH3 is ten million times too slow, for no known reason, and Fe(CO)4 with H2, which changes spin, 20,000 times too fast. Its 20 activation energies are off by 7 kJ/mol (42%), which missed. In that order CCSD(T), which lacks that Ti case, is off by 6%, 16%, elevenfold, eightfold and 21%. Four more cases have no calculated rate. Nearly all the rates are of silanes and germanes, and none is of Mo, W, Ru, Rh or Ir, nor of an exchange between centres, a silylation, an addition to an oxo or a transfer of O.", "In 47 random cases with a rate, most of them small, a separate search from other random starts gave one over ten times higher in 1 (2%), by 300,000 times, and over ten times lower in 2.", "DFT refines only the potential's lowest saddle for a stage, unless that fails. ", "No site's model was checked against a measurement on a surface. So a small difference between two sites may be chance."], "molecules": {"MoO2Br2": {"spin": "singlet", "charges_e": ["Mo +0.83"], "dipole_D": 1.25, "symmetry_number": 2}, "cyclo[NHSiH2NHSiH2]": {"spin": "singlet", "reacting_bonds": ["H–N 1.00 Å, order 0.96"], "dipole_D": 0.0, "symmetry_number": 4}, "MoO(cyclo[NSiH2NHSiH2])(OH)Br2": {"spin": "singlet", "reacting_bonds": ["Mo–N 1.87 Å, order 1.16", "H–O 0.97 Å, order 0.93"], "charges_e": ["Mo +0.85"], "dipole_D": 3.94, "symmetry_number": 1}}, "the_parted_bond_in_the_product": "H–N 4.10 Å, order 0.00", "reaction_enthalpy_at_298_K_kJ_mol": {"ωB97M-V": -0.6, "PW6B95-D3(BJ)": -6.2, "PBE0-D3(BJ)": -10.4, "r²SCAN-D4": -5.4, "range": "9.8 kJ/mol, of values near zero", "signs": "too near zero to tell"}, "of_which_zero_point_kJ_mol": 4.1, "reaction_entropy_at_298_K_J_mol_K": -163.8, "ωB97M-V_reaction_free_energy_at_1_bar_kJ_mol": {"100 °C": 61.4, "200 °C": 78.8, "300 °C": 96.1, "400 °C": 113.3}, "paths": [{"whole_spin": "singlet", "tries": 128, "path": "The lowest found. A lower one may exist.", "stages": [{"saddle_between": "the reactants' complex and the product, by descents on the potential, whose saddle is like this one", "imaginary_mode_cm-1": "1257i", "enthalpy_over_the_free_reactants_at_298_K_kJ_mol": {"ωB97M-V": 99.6, "PW6B95-D3(BJ)": 91.5, "PBE0-D3(BJ)": 82.0, "r²SCAN-D4": 83.9, "range": "17.6 kJ/mol, 20% of their mean size", "signs": "agree"}, "of_which_zero_point_kJ_mol": -5.1, "entropy_at_298_K_J_mol_K": -178.1, "parting": ["H–N 1.41 Å, order 0.26"], "forming": ["Mo–N 2.13 Å, order 0.71", "H–O 1.12 Å, order 0.62"], "charge_on_the_first_reactants_atoms_e": 0.02, "structure_Å": "Mo 0.00 0.00 0.00; Br -1.25 1.92 -0.68; Br -0.71 -1.34 -1.93; O 1.33 0.78 0.92; O -0.82 -0.83 1.16; N 2.99 -2.55 -1.93; H 3.57 -3.20 -2.41; Si 2.22 -2.58 -0.38; H 3.12 -2.85 0.77; H 1.01 -3.43 -0.25; N 1.86 -0.86 -0.57; H 2.09 0.16 0.37; Si 2.68 -0.86 -2.14; H 3.88 0.01 -2.11; H 1.85 -0.46 -3.30"}], "lowest_complexes_found": [{"what": "the reactants' complex", "enthalpy_over_the_free_reactants_at_298_K_kJ_mol": {"ωB97M-V": -56.1, "PW6B95-D3(BJ)": -53.9, "PBE0-D3(BJ)": -55.7, "r²SCAN-D4": -48.4, "range": "7.7 kJ/mol, 14% of their mean size", "signs": "agree"}, "entropy_at_298_K_J_mol_K": -176.0, "parting": ["H–N 1.01 Å, order 0.91"], "forming": ["Mo–N 2.23 Å, order 0.46", "H–O 2.90 Å, order 0.00"], "charge_on_the_first_reactants_atoms_e": -0.2}]}], "rates": {"°C": [100, 200, 300, 400], "log10_rate_constant_cm3_per_molecule_and_s": {"ωB97M-V": [-29.2, -26.4, -24.5, -23.1], "PW6B95-D3(BJ)": [-28.1, -25.5, -23.8, -22.5], "PBE0-D3(BJ)": [-26.8, -24.5, -22.9, -21.8], "r²SCAN-D4": [-27.0, -24.7, -23.1, -21.9], "range": [2.4, 1.9, 1.6, 1.3]}, "ωB97M-V_log10_chance_per_collision": [-19.7, -16.9, -15.0, -13.7], "ωB97M-V_limited_at_300_°C_by": "a saddle", "ωB97M-V_tunnelling_factor_at_the_highest_saddle": [3.3, 2.0, 1.6, 1.4]}, "doubts": ["Some of these results are doubtful; see the notes after them."], "notes_on_the_results": {"doubts": ["cyclo[NHSiH2NHSiH2] has an imaginary mode, of 164i cm⁻¹, which is counted as real. A lower structure may lie near."]}, "run_times": ["search over shapes, conformers and spins, with the learned potential OrbMol-v2, 3 runs (5 to 15 atoms): 17 to 115 s each on 4 vCPUs (AMD EPYC).", "ωB97X-D3(BJ) relaxations and vibrations, and single points in four functionals, in PySCF, 2 runs (5 to 10 atoms): 187 to 280 s each on 8 vCPUs (AMD EPYC).", "ωB97X-D3(BJ) relaxations and vibrations, and single points in four functionals, in PySCF (15 atoms): 3,610 s on 16 vCPUs (AMD EPYC).", "search for a reaction's path, with the learned potential OrbMol-v2, 2 runs (15 atoms): 382 to 387 s each on 16 vCPUs (AMD EPYC, Intel Xeon).", "ωB97X-D3(BJ) saddle search and vibrations, and single points in four functionals, in PySCF (15 atoms): 2,322 s on 16 vCPUs (Intel Xeon).", "ωB97X-D3(BJ) relaxation of a complex, its vibrations, and single points in four functionals, in PySCF (15 atoms): 1,491 s on 16 vCPUs (AMD EPYC)."]}